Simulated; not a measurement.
{"formula": "La4SnSbS2", "space_group": "P2/m", "property": "Bader charges", "method": {"name": "r²SCAN+rVV10, with Bader's analysis of the density", "program": "our DFT code", "known_error": "In our tests on over 100 crystals, our DFT code's and VASP's mean charges of an element differed by 0.01 e in the median, and by about 0.3 e at most, in perchlorates, where our DFT code's match a calculation with all the electrons."}, "notes": ["A Bader charge is not an oxidation state: in a salt it's usually smaller, and in an alloy it also counts how the atoms share the space.", "Our own script averages the atoms' charges, and gives any maximum of the density on a bond between two like atoms of a non-metal or metalloid to those atoms.", "Electrons between the atoms, as in an electride, count as an atom's unless the density has a maximum there.", "The values leave out spin–orbit coupling."], "structure": {"cell": {"a": 7.671, "b": 4.427, "c": 7.548, "beta": 109.74}, "sites": [["La", "2m", 0.2426, 0, 0.7333], ["La", "2n", 0.2541, 0.5, 0.2661], ["Sn", "1a", 0, 0, 0], ["Sb", "1e", 0.5, 0.5, 0], ["S", "1f", 0, 0.5, 0.5], ["S", "1g", 0.5, 0, 0.5]], "relaxed_in": "r²SCAN+rVV10", "starting_structure": "a guess, made by putting other elements into a known structure and scaling its cell"}, "values": {"mean_charges_e": {"La": 1.57, "Sn": -1.7, "Sb": -1.63, "S": -1.48}, "mean_basin_volumes_Å3": {"La": 24.0, "Sn": 42.0, "Sb": 42.0, "S": 30.7}}, "ground_state": {"method": "r²SCAN+rVV10", "program": "our DFT code", "energy_above_hull_meV_per_atom": 57, "magnetic_order": "none"}, "run_times": {"this_property": ["Our DFT code, r²SCAN+rVV10 single point with Bader charges (8 atoms, 384 k-points): 20 s on 16 vCPUs (Intel Xeon)."]}}